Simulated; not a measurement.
{"formula": "Na2IrH2F8", "space_group": "C2/m", "property": "magnetic ordering temperature, exchange couplings and magnons", "method": {"name": "r²SCAN fit to collinear orders' energies, with a classical Monte Carlo", "program": "The DFT code and UppASD 6.0.2", "known_error": "On insulators in our tests, it came within a quarter of the measured ordering temperature for 8 of 17, and was mostly too high."}, "notes": ["These values belong to the calculated collinear order, which may well not be the real one, and another order would have others.", "The couplings are from the energies of collinear orders, with the relaxed crystal held. 10 runs were made, in cells of up to 26 atoms. The k-meshes have 60 to 72 points.", "They are fitted to E = −Σ J e·e over pairs of unit vectors, so a positive J favours parallel spins. There are 5 couplings, out to 7.4 Å, which take in those of longer bonds. They have as many terms as there are energies, so nothing tests the fit.", "The model leaves out anisotropy, which can hold a collinear order against a small gain.", "The Curie–Weiss temperature is much rougher than an ordering temperature, and can have the wrong sign where couplings compete.", "A coupling's neighbours are the number of such pairs that an atom of its first site has, on average.", "With the same couplings, quantum spins S would have mean-field and Curie–Weiss temperatures (S + 1)/S times as large as these classical ones.", "The values leave out spin–orbit coupling.", "The remaining notes are on the crystal's structure and ground state.", "With spin–orbit coupling a gap in r²SCAN is usually too narrow, so it needn't be nearer the real one than the gap without.", "The magnetic orders were compared without spin–orbit coupling, which is strong on Ir, and can change which is lowest.", "r²SCAN can choose the wrong magnetic order, or give one to a crystal that really has none."], "caution": "The crystal's structure or ground state is in some doubt; see the notes after the results.", "values": {"curie_temperature_K": null, "mean_field_temperature_K": null, "curie_weiss_temperature_K": 0.037, "model_keeps_the_order": false, "magnon_bandwidth_meV": null, "mean_spins_with_what_they_induce_μB": {"Ir": 1.0}, "chief_couplings": [{"pair": "Ir–Ir", "distance_Å": 5.44, "neighbours": 4, "J_meV": 0.01}, {"pair": "Ir–Ir", "distance_Å": 5.51, "neighbours": 2, "J_meV": 0.0}, {"pair": "Ir–Ir", "distance_Å": 6.57, "neighbours": 4, "J_meV": -0.01}, {"pair": "Ir–Ir", "distance_Å": 7.13, "neighbours": 2, "J_meV": 0.0}, {"pair": "Ir–Ir", "distance_Å": 7.35, "neighbours": 2, "J_meV": -0.01}]}, "structure": {"cell": {"a": 7.352, "b": 8.032, "c": 5.506, "beta": 114.43}, "sites": [["Na", "4g", 0, 0.2643, 0], ["Ir", "2c", 0, 0, 0.5], ["H", "4i", 0.352, 0, 0.2764], ["F", "4i", 0.1438, 0, 0.263], ["F", "4i", 0.4675, 0, 0.2355], ["F", "8j", 0.1643, 0.1693, 0.7367]], "relaxed_in": "r²SCAN", "starting_structure": "a guess, made by putting other elements into another crystal's structure, and relaxing or resizing it with learned potentials"}, "ground_state": {"method": "r²SCAN", "program": "dft", "energy_above_hull_meV_per_atom": 0, "magnetic_order": "ferromagnetic", "kind_of_order_is_decided_in_this_method": false}, "notes_on_the_results": {"notes": ["All of one atom's couplings add up to: Ir +0.01 meV.", "Cooled in UppASD, the model ends in a spiral with a period of about 11 Å, 0.02 meV per spin below this order. That gain is 83.2% of the cooled state's energy. In that state the Ir–Ir pairs at 5.44 Å that are parallel in this order have a mean cosine of +0.62, and the Ir–Ir pairs at 6.57 Å that are parallel in this order have a mean cosine of −0.99.", "In a classical Monte Carlo (UppASD) the cooled state orders at 0.14 K, against 0.22 K in mean field. Since that state isn't the collinear order that was calculated, neither of its temperatures is given as a value.", "The remaining notes are on the crystal's structure and ground state.", "The magnetic order is undecided, since the lowest states are too close to rank with confidence.", "The gap depends on the order: in r²SCAN and on the same k-points, another state, with opposed spins and no net moment, has a gap that is 0.06 eV wider.", "Without a U, the gap in r²SCAN of a compound with moments on an open d shell can be several times too narrow."]}, "run_times": {"this_property": ["r²SCAN single point, 10 runs (26 atoms, spin-polarised): from 5 s (60 k-points) to 24 s (72 k-points) on 16 vCPUs, summing to 2.7 min.", "UppASD, classical Heisenberg Monte Carlo temperature scan with the model's ground state (1 spin and 7 couplings per cell, supercells of some thousands of spins): 30 s on 16 vCPUs (AMD EPYC).", "Together these used 52 vCPU-minutes."]}}